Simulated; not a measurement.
{"material": "amorphous Al₄₇Si₄₆La₇ oxide", "family": "silicate, aluminate and oxynitride glasses", "design": {"Al": 47, "Mg": 0, "Sr": 0, "La": 7, "Y": 0, "Sc": 0, "Ta": 0, "Ti": 0, "nitrogen": 0}, "nominal_atomic_percent": {"Al": 17.22, "Si": 16.85, "La": 2.56, "O": 63.37}, "method": "One small cell of this glass, which a learned potential quenched from the melt. r²SCAN in the DFT code relaxed the atoms without spin, in a cell whose volume the potential had set, and HSE06 was run on the result. A gap lies between a cell's highest filled and lowest empty levels at Γ, so tail and defect states count. The formation energy is from the elements' crystals and O₂ and N₂ molecules, with no correction. The quench is many orders of magnitude faster than any real melt's, and the glass has no hydrogen or pores, so a deposited film may be denser or lighter. This composition may crystallise or unmix when it is really melted.", "check_against_measurements": "None of these values has been checked against measurements.", "atoms_in_the_cell": {"Al": 14, "La": 2, "O": 52, "Si": 14}, "shows_crystalline_order": false, "formation_energy_ev_per_atom": -3.066, "r2scan_gap_ev": 4.444, "hse06_gap_ev": 5.9, "relaxation": {"converged": true, "steps": 7, "energy_change_ev": -0.09, "largest_force_left_ev_per_angstrom": 0.022}, "structure_from_the_learned_potential": {"cubic_cell_side_angstrom": 10.406, "positions_angstrom": {"Al": [[1.069, 3.339, 0.462], [2.963, 2.636, 2.416], [10.361, 9.159, 8.769], [2.613, 5.779, 10.261], [9.279, 3.181, 9.217], [7.506, 8.017, 7.838], [9.736, 6.822, 3.945], [6.599, 1.597, 10.148], [10.058, 4.407, 6.289], [8.05, 4.568, 4.03], [8.49, 0.654, 7.724], [3.768, 1.667, 5.49], [1.116, 6.893, 7.881], [7.801, 5.272, 7.967]], "La": [[2.362, 3.664, 7.63], [3.52, 9.031, 7.516]], "O": [[4.863, 9.555, 2.164], [8.595, 3.266, 3.079], [3.084, 9.953, 0.264], [4.737, 5.743, 5.874], [10.272, 7.266, 9.163], [4.724, 0.321, 6.096], [3.288, 1.864, 3.88], [2.614, 6.558, 8.717], [4.383, 3.34, 1.667], [6.494, 6.228, 1.136], [8.71, 4.993, 9.641], [0.581, 10.126, 10.078], [1.909, 1.74, 1.131], [8.071, 1.787, 9.034], [9.723, 2.82, 0.75], [10.178, 0.749, 7.264], [0.557, 2.928, 5.922], [4.785, 8.042, 10.327], [1.185, 8.639, 7.584], [8.615, 9.354, 8.368], [7.389, 0.682, 6.408], [0.912, 5.435, 6.966], [6.617, 4.176, 4.894], [6.168, 8.829, 6.998], [7.161, 8.424, 2.275], [6.385, 9.679, 4.401], [1.194, 9.876, 2.276], [0.515, 0.437, 4.712], [9.408, 5.283, 4.954], [9.043, 6.998, 0.952], [1.813, 4.014, 2.227], [0.677, 6.266, 3.087], [0.744, 5.277, 0.131], [2.785, 6.374, 1.446], [8.359, 6.704, 7.121], [2.852, 3.906, 10.059], [3.084, 5.719, 3.949], [7.381, 1.777, 1.256], [5.65, 0.098, 10.118], [4.642, 5.407, 10.108], [2.328, 1.26, 6.543], [6.729, 6.911, 9.04], [3.314, 7.867, 5.68], [8.931, 3.9, 7.513], [4.41, 3.172, 6.213], [9.779, 8.603, 3.815], [5.436, 2.85, 9.706], [9.392, 0.753, 2.612], [6.285, 4.544, 7.532], [8.132, 6.208, 3.209], [0.652, 3.057, 9.085], [5.134, 7.435, 3.774]], "Si": [[4.042, 6.734, 4.794], [8.762, 2.139, 1.96], [5.588, 4.368, 6.107], [5.852, 8.772, 3.192], [6.228, 10.104, 5.95], [5.672, 6.679, 10.226], [7.704, 6.982, 1.859], [4.479, 3.778, 0.146], [9.776, 6.107, 10.225], [2.065, 5.629, 2.68], [10.367, 10.067, 3.369], [4.651, 9.573, 0.554], [1.635, 0.102, 0.838], [0.728, 1.297, 6.062]]}}, "structure_relaxed_by_dft": {"cubic_cell_side_angstrom": 10.406, "positions_angstrom": {"Al": [[1.062, 3.325, 0.466], [2.957, 2.64, 2.428], [10.35, 9.116, 8.828], [2.593, 5.768, 10.275], [9.296, 3.156, 9.19], [7.489, 8.01, 7.832], [9.744, 6.836, 3.937], [6.604, 1.592, 10.162], [10.066, 4.403, 6.275], [8.062, 4.568, 4.019], [8.504, 0.656, 7.708], [3.775, 1.68, 5.474], [1.097, 6.883, 7.892], [7.803, 5.264, 7.952]], "La": [[2.404, 3.736, 7.633], [3.487, 9.068, 7.416]], "O": [[4.864, 9.595, 2.183], [8.643, 3.271, 3.083], [3.091, 9.943, 0.287], [4.742, 5.761, 5.861], [10.271, 7.246, 9.187], [4.736, 0.33, 6.083], [3.259, 1.844, 3.878], [2.593, 6.494, 8.703], [4.383, 3.349, 1.691], [6.506, 6.191, 1.14], [8.713, 4.981, 9.62], [0.584, 10.114, 10.101], [1.916, 1.733, 1.121], [8.065, 1.773, 9.032], [9.72, 2.794, 0.731], [10.175, 0.821, 7.245], [0.632, 2.966, 5.924], [4.803, 8.033, 10.39], [1.162, 8.628, 7.613], [8.624, 9.352, 8.358], [7.392, 0.682, 6.403], [0.902, 5.439, 6.964], [6.631, 4.192, 4.887], [6.158, 8.826, 6.981], [7.137, 8.427, 2.254], [6.396, 9.667, 4.4], [1.211, 9.868, 2.295], [0.525, 0.466, 4.714], [9.417, 5.3, 4.951], [9.026, 6.997, 0.945], [1.79, 4.003, 2.236], [0.66, 6.286, 3.034], [0.734, 5.269, 0.157], [2.799, 6.357, 1.454], [8.364, 6.705, 7.134], [2.855, 3.912, 10.075], [3.044, 5.71, 3.96], [7.362, 1.788, 1.28], [5.647, 0.094, 10.121], [4.658, 5.402, 10.113], [2.347, 1.248, 6.555], [6.703, 6.913, 9.029], [3.28, 7.859, 5.644], [8.923, 3.885, 7.484], [4.412, 3.189, 6.191], [9.788, 8.62, 3.839], [5.425, 2.84, 9.725], [9.404, 0.749, 2.608], [6.279, 4.551, 7.526], [8.133, 6.225, 3.217], [0.668, 3.057, 9.079], [5.107, 7.442, 3.759]], "Si": [[4.028, 6.72, 4.77], [8.768, 2.133, 1.96], [5.59, 4.378, 6.092], [5.838, 8.777, 3.188], [6.236, 10.103, 5.945], [5.68, 6.675, 10.242], [7.697, 6.98, 1.862], [4.476, 3.78, 0.168], [9.768, 6.083, 10.238], [2.046, 5.619, 2.672], [10.379, 10.08, 3.379], [4.656, 9.571, 0.576], [1.641, 0.094, 0.858], [0.749, 1.33, 6.059]]}}, "run_times": ["a learned potential's quench at 7 K/ps in LAMMPS, 4 melts to a run, 4 runs (399 to 401 atoms): 4,116 to 4,757 s each on 4 vCPUs (AMD EPYC).", "a learned potential's quench of 6 small cells in LAMMPS (82 atoms): 226 s on 4 vCPUs (AMD EPYC).", "r²SCAN relaxation, 6 runs (79 to 82 atoms): 27 to 59 s each on 16 vCPUs (AMD EPYC).", "r²SCAN single point, 6 runs (79 to 82 atoms): 5 to 7 s each on 16 vCPUs (AMD EPYC).", "HSE06 single point, 6 runs (79 to 82 atoms): 12 to 22 s each on 16 vCPUs (AMD EPYC)."]}